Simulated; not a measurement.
{"formula": "Fr3AuI6", "space_group": "Immm", "property": "orbital make-up of the electronic states", "method": {"name": "r²SCAN+rVV10, with Löwdin's projections of the states", "program": "our DFT code", "known_error": "In our tests on 61 crystals, our DFT code and VASP agreed within 0.05 eV on a centre and 1 point on a share nine times in ten, but another choice of orbitals often changes a share by 10 to 60% of itself, and typically moves a centre by 0.1 eV, or by 0.3 for an early metal's d and 0.7 for a metal's p."}, "notes": ["Our DFT code projects the states on free atoms' orbitals, made orthogonal by Löwdin's method, and our own script averages over energy, so counts and shares are approximate.", "A shell's centre is the mean energy of the middle 80% of its filled states, over all its element's atoms, and its marks are the means around their 10% and 90% points. Its count includes its share of the bonds, so a formally empty shell has one too.", "Energies are from the valence-band top, and states are counted down to −12 eV, or −17 for I 5p. A shell may have gaps between its marks, so its centre is a mean and needn't be a level. Weight in a distant band can pull a mark far out, and the centre too.", "The shares of the highest filled and the lowest empty state are means over any states that are degenerate with them. Those within 0.3 eV can differ, since a flatter band nearby can outweigh that state.", "The rest of the states lies in shells that aren't named, such as most elements' outer s, or in no orbital, as between the atoms. Most metals' empty p shells aren't projected on, so their neighbours' counts and shares take in part of that weight.", "These states are calculated without spin–orbit coupling, which would split Au 5d and I 5p.", "The remaining notes are on the crystal's structure and ground state.", "Nearly all the compounds of Fr from which the hull is built are copies of like elements' compounds, so a missing competing phase is likelier than usual.", "With spin–orbit coupling a gap in r²SCAN+rVV10 is usually too narrow, so it needn't be nearer the real one than the gap without."], "caution": "The crystal's structure or ground state is in some doubt; see the notes after the results.", "values": {"filled_shells": {"Au 5d": {"electrons_per_atom": 9.4, "centre_eV": -4.25, "lower_mark_eV": -5.2, "upper_mark_eV": -2.4}, "I 5p": {"electrons_per_atom": 5.4, "centre_eV": -1.17, "lower_mark_eV": -3.6, "upper_mark_eV": -0.2}}, "shares_within_0.3_eV_of_the_valence_band_top_percent": {"I 5p": 96, "Au 5d": 1, "the rest": 3}, "shares_within_0.3_eV_of_the_conduction_band_bottom_percent": {"I 5p": 77, "Au 5d": 19, "the rest": 4}, "shares_of_the_highest_filled_state_percent": {"I 5p": 97, "Au 5d": 2, "the rest": 2}, "shares_of_the_lowest_empty_state_percent": {"I 5p": 74, "Au 5d": 20, "the rest": 6}}, "structure": {"cell": {"a": 5.573, "b": 8.062, "c": 21.527}, "sites": [["Fr", "2a", 0, 0, 0], ["Fr", "4j", 0.5, 0, 0.3087], ["Au", "2c", 0.5, 0.5, 0], ["I", "4i", 0, 0, 0.187], ["I", "8l", 0, 0.2327, 0.4125]], "relaxed_in": "r²SCAN+rVV10", "starting_structure": "a guess, made by putting other elements into another crystal's structure, with its cell estimated from like compounds, by learned potentials and a fit to DFT's volumes"}, "ground_state": {"method": "r²SCAN+rVV10", "program": "our DFT code", "energy_above_hull_meV_per_atom": 43, "magnetic_order": "none"}, "notes_on_the_results": {"notes": ["The remaining notes are on the crystal's structure and ground state.", "The crystal's relaxation began in space group C2/m with 10 atoms in the primitive cell, and ended within 0.03 Å of the higher symmetry of space group Immm.", "In our tests on compounds of Rh, Ir, Pd, Pt or Au with oxygen or a halogen, so narrow a gap in r²SCAN+rVV10 was typically 45 to 65% narrower than HSE06's, which may itself be too wide."]}, "run_times": {"this_property": ["Our DFT code, r²SCAN+rVV10 single point with density of states (10 atoms, 96 k-points, 704-point k-mesh for the density of states): 1.7 min on 16 vCPUs (Intel Xeon)."]}}